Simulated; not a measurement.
{"formula": "Ce2Sc2Si2C", "space_group": "I4/mmm", "property": "orbital make-up of the electronic states", "method": {"name": "r²SCAN, with Löwdin's projections of the states", "program": "our DFT code", "known_error": "In our tests on 61 crystals, our DFT code and VASP agreed within 0.05 eV on a centre and 1 point on a share nine times in ten, but another choice of orbitals often changes a share by 10 to 60% of itself, and typically moves a centre by 0.1 eV, or by 0.3 for an early metal's d and 0.7 for a metal's p."}, "notes": ["Our DFT code projects the states on free atoms' orbitals, made orthogonal by Löwdin's method, and our own script averages over energy, so counts and shares are approximate.", "A shell's centre is the mean energy of the middle 80% of its filled states, over all its element's atoms, and its marks are the means around their 10% and 90% points. Its count includes its share of the bonds, so a formally empty shell has one too.", "Energies are from the Fermi level, and states are counted down to −12 eV, or −17 for Ce 5d, Sc 3d, Si 3p and C 2p. A shell may have gaps between its marks, so its centre is a mean and needn't be a level. Weight in a distant band can pull a mark far out, and the centre too.", "Densities of states are of both spins, and are converged to about 5%, except beside narrow peaks and in dips. Those at the Fermi level are averaged over about 0.1 eV, so beside a steep edge they take in its tail.", "The rest of the states lies in shells that aren't named, such as most elements' outer s, or in no orbital, as between the atoms. Most metals' empty p shells aren't projected on, so their neighbours' counts and shares take in part of that weight.", "The d shells of Ce and Sc are wide enough to take in part of the neighbours' states, so their weight in the filled states and at the Fermi level can be too high.", "These states are calculated without spin–orbit coupling, which would split Ce 4f.", "The remaining notes are on the crystal's structure and ground state.", "r²SCAN leaves the 4f electron of trivalent Ce at the Fermi level, which can make an insulator a metal. A partly filled 4f shell has several states in r²SCAN, and a calculation can end in one that is up to 0.1 eV per atom above the lowest.", "r²SCAN can give a metal moments that are too large, or that the real one lacks, and can choose the wrong order."], "caution": "The crystal's structure or ground state is in some doubt; see the notes after the results.", "values": {"filled_shells": {"Ce 5d": {"electrons_per_atom": 2.0, "centre_eV": null, "lower_mark_eV": null, "upper_mark_eV": -0.8}, "Ce 4f": {"electrons_per_atom": 1.2, "centre_eV": -0.26, "lower_mark_eV": -1.4, "upper_mark_eV": -0.1}, "Sc 3d": {"electrons_per_atom": 1.7, "centre_eV": null, "lower_mark_eV": null, "upper_mark_eV": -1.0}, "Si 3p": {"electrons_per_atom": 3.2, "centre_eV": -1.72, "lower_mark_eV": -3.1, "upper_mark_eV": -0.9}, "C 2p": {"electrons_per_atom": 3.3, "centre_eV": -2.29, "lower_mark_eV": -3.6, "upper_mark_eV": -1.3}}, "states_at_the_fermi_level_per_eV_per_atom": 0.36, "mean_states_per_eV_per_atom_in_ranges_from_the_fermi_level": {"−1.5 to 0 eV": 0.76, "−0.3 to 0 eV": 0.98, "0 to 0.3 eV": 0.31, "0 to 1.5 eV": 1.47}, "shares_at_the_fermi_level_percent": {"Ce 4f": 75, "Ce 5d": 13, "Sc 3d": 5, "Si 3p": 5, "C 2p": 1, "the rest": 1}, "states_at_the_fermi_level_per_eV_per_atom_of_its_element": {"Ce 5d": 0.17, "Ce 4f": 0.94, "Sc 3d": 0.058, "Si 3p": 0.057, "C 2p": 0.036}}, "structure": {"cell": {"a": 4.45, "c": 15.66}, "sites": [["Ce", "4e", 0, 0, 0.1654], ["Sc", "4c", 0, 0.5, 0], ["Si", "4e", 0, 0, 0.3741], ["C", "2a", 0, 0, 0]], "relaxed_in": "r²SCAN", "starting_structure": "a guess, made by putting other elements into another crystal's structure, and relaxing or resizing it with learned potentials"}, "ground_state": {"method": "r²SCAN", "program": "our DFT code", "energy_above_hull_meV_per_atom": 0, "magnetic_order": "ferromagnetic", "kind_of_order_is_decided_in_this_method": false}, "notes_on_the_results": {"notes": ["Part of Ce 5d lies far down, among the s bands, which pull its lower mark down to −6.8 eV, and can pull its centre too, which comes out at −2.27 eV, so neither is given as a value.", "Part of Sc 3d lies far down, among the s bands, which pull its lower mark down to −6.8 eV, and can pull its centre too, which comes out at −2.25 eV, so neither is given as a value.", "Within 1.5 eV of the Fermi level the density of states, per eV and atom and averaged over about 0.1 eV, is highest (2.93) at the upper end of that range. Within 1.5 eV of the Fermi level it is lowest (0.20) at −0.45 eV.", "The remaining notes are on the crystal's structure and ground state.", "The magnetic order is undecided, since the lowest states are too close to rank with confidence."]}, "run_times": {"this_property": ["Our DFT code, r²SCAN single point with density of states (7 atoms, 8×8×8 k-mesh, 15×15×15 k-mesh for the density of states, spin-polarised): 41 s on 16 vCPUs (Intel Xeon)."]}}